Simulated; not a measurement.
{"formula": "Pd5Ge3", "space_group": "C2/c", "property": "orbital make-up of the electronic states", "method": {"name": "r²SCAN, with Löwdin's projections of the states", "program": "our DFT code", "known_error": "In our tests on 61 crystals, our DFT code and VASP agreed within 0.05 eV on a centre and 1 point on a share nine times in ten, but another choice of orbitals often changes a share by 10 to 60% of itself, and typically moves a centre by 0.1 eV, or by 0.3 for an early metal's d and 0.7 for a metal's p."}, "notes": ["Our DFT code projects the states on free atoms' orbitals, made orthogonal by Löwdin's method, and our own script averages over energy, so counts and shares are approximate.", "A shell's centre is the mean energy of the middle 80% of its filled states, over all its element's atoms, and its marks are the means around their 10% and 90% points. Its count includes its share of the bonds, so a formally empty shell has one too.", "Energies are from the Fermi level, and states are counted down to −12 eV, or −17 for Ge 4s and Ge 4p. A shell may have gaps between its marks, so its centre is a mean and needn't be a level. Weight in a distant band can pull a mark far out, and the centre too.", "Densities of states are of both spins, and are converged to about 5%, except beside narrow peaks and in dips. Those at the Fermi level are averaged over about 0.1 eV, so beside a steep edge they take in its tail.", "The rest of the states lies in shells that aren't named, such as most elements' outer s, or in no orbital, as between the atoms. Most metals' empty p shells aren't projected on, so their neighbours' counts and shares take in part of that weight."], "values": {"filled_shells": {"Pd 4d": {"electrons_per_atom": 9.3, "centre_eV": -3.54, "lower_mark_eV": -5.6, "upper_mark_eV": -1.8}, "Ge 4s": {"electrons_per_atom": 1.4, "centre_eV": -9.36, "lower_mark_eV": -10.9, "upper_mark_eV": -2.8}, "Ge 4p": {"electrons_per_atom": 2.7, "centre_eV": -4.15, "lower_mark_eV": -6.4, "upper_mark_eV": -0.7}}, "states_at_the_fermi_level_per_eV_per_atom": 0.33, "mean_states_per_eV_per_atom_in_ranges_from_the_fermi_level": {"−1.5 to 0 eV": 0.43, "−0.3 to 0 eV": 0.38, "0 to 0.3 eV": 0.32, "0 to 1.5 eV": 0.35}, "shares_at_the_fermi_level_percent": {"Pd 4d": 44, "Ge 4p": 42, "Ge 4s": 7, "the rest": 8}, "states_at_the_fermi_level_per_eV_per_atom_of_its_element": {"Pd 4d": 0.23, "Ge 4s": 0.058, "Ge 4p": 0.36}}, "structure": {"cell": {"a": 11.864, "b": 7.346, "c": 6.883, "beta": 124.3}, "sites": [["Pd", "4c", 0.25, 0.25, 0], ["Pd", "8f", 0.0738, 0.1764, 0.1406], ["Pd", "8f", 0.1429, 0.431, 0.5588], ["Ge", "4e", 0, 0.6624, 0.25], ["Ge", "8f", 0.1802, 0.0889, 0.5668]], "relaxed_in": "r²SCAN", "starting_structure": "a guess, made by putting other elements into another crystal's structure, and relaxing or resizing it with learned potentials"}, "ground_state": {"method": "r²SCAN", "program": "our DFT code", "energy_above_hull_meV_per_atom": 83, "magnetic_order": "none"}, "notes_on_the_results": {"notes": ["Within 1.5 eV of the Fermi level the density of states, per eV and atom and averaged over about 0.1 eV, is highest (0.65) at the lower end of that range. Within 1.5 eV of the Fermi level it is lowest (0.29) at −0.70 eV."]}, "run_times": {"this_property": ["Our DFT code, r²SCAN single point with density of states (16 atoms, 6×6×6 k-mesh, 1,452-point k-mesh for the density of states): 1.7 min on 16 vCPUs (AMD EPYC)."]}}